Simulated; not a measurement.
{"series": "Adsorption of Hhfac on metals with adsorbed O", "what_changes": "the metal, with its usual cover of O", "about": "These values are gathered from the members' own records, and the series may have further members that aren't given here. A pair of members is compared in the methods that have both. The methods disagree on it if two put it in opposite orders, each by more than any stated margin, and it's otherwise too close to tell if one is within that margin. Signs are counted likewise. A percentage is null where the mean size is within the margin. Agreement between methods doesn't show that they're right.", "quantities": [{"quantity": "adsorption energy, in eV", "methods_and_checks": ["Plane-wave PAW DFT, with one adsorbate in a periodic slab's cell. A learned potential proposed the poses, r²SCAN+rVV10 relaxed the best, and the other functionals took its lowest structure, which they relaxed again on metals and left as it was elsewhere, so another form may be lower in them. Each value is for the lowest structure found in which the adsorbate stays whole, counted from the clean slab and the free adsorbate, and is negative for binding. A member that reacted in every start, or in effect in its lowest structure, is missing. Reactions weren't searched for and no barrier was calculated, so a member with no remark on a lower product may be only metastable too. Members can also differ in their cell, as each one's coverage shows, and unlike surfaces in their slab's thickness and in how fully they're ended."], "members": [{"member": "Mo(110), with half a layer of O in threefold hollows (2×1)", "note": "0.9 per nm²; O bonded to the surface's Mo at 2.13 Å; the search also met a lower product of a reaction, at -2.09 eV in r²SCAN+rVV10; its class is unchecked against measurements", "r²SCAN+rVV10": -1.6, "rev-vdW-DF2": -1.12, "vdW-DF2": -0.64}, {"member": "Ru(0001), with a quarter layer of O in hcp hollows (2×2)", "note": "1.0 per nm²; C bonded to the surface's Ru at 2.11 Å; its class is unchecked against measurements", "r²SCAN+rVV10": -1.5, "rev-vdW-DF2": -1.06, "vdW-DF2": -0.35}, {"member": "W(110), with half a layer of O in threefold hollows (2×1)", "note": "0.9 per nm²; O bonded to the surface's W at 2.12 Å; its class is unchecked against measurements", "r²SCAN+rVV10": -1.69, "rev-vdW-DF2": -1.16, "vdW-DF2": -0.55}, {"member": "Ir(111), with a quarter layer of O in fcc hollows (2×2)", "note": "1.0 per nm²; C bonded to the surface's O at 1.33 Å, with 2 Ir–O bonds of the slab opened; its class is unchecked against measurements", "r²SCAN+rVV10": -1.9, "rev-vdW-DF2": -1.37, "vdW-DF2": -0.32}], "agreement": {"margin": 0.05, "all methods": {"on_each_member's_sign": {"agree": 4, "disagree": 0}, "on_each_pair's_order": {"agree": 2, "disagree": 3, "too_close_to_tell": 1}}, "rev-vdW-DF2 against r²SCAN+rVV10": {"on_each_member's_sign": {"agree": 4, "disagree": 0}, "on_each_pair's_order": {"agree": 5, "disagree": 0, "too_close_to_tell": 1}, "mean_difference": 0.495, "mean_absolute_difference_as_percent_of_the_mean_size": 29.6, "mean_absolute_difference_in_changes_between_members_as_percent_of_their_mean_size": 24.8}, "vdW-DF2 against r²SCAN+rVV10": {"on_each_member's_sign": {"agree": 4, "disagree": 0}, "on_each_pair's_order": {"agree": 2, "disagree": 3, "too_close_to_tell": 1}, "mean_difference": 1.21, "mean_absolute_difference_as_percent_of_the_mean_size": 72.2, "mean_absolute_difference_in_changes_between_members_as_percent_of_their_mean_size": 145.0}}}]}